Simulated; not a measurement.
{"property": "binding of a point defect to a dislocation", "host": "Mo", "host_structure": "bcc", "dislocation": "1/2⟨111⟩ edge dislocation", "burgers_vector": "1/2⟨111⟩, 2.71 Å long", "line": "⟨112⟩", "glide_plane": "{110}", "defect": "Mg in place of Mo", "series": ["Substitutes for Mo, and its vacancy, at the 1/2⟨111⟩ edge dislocation in Mo, by defect", "Mg in place of Mo at the dislocations of Mo, by dislocation", "Substitutional Mg at the 1/2⟨111⟩ edge dislocation in bcc elements, by host"], "definition": "The defect's energy in the perfect crystal less that at its best place found at the core, each over the same cell without it, so that a positive value means attraction. The defect is defined by the atoms added and removed, and may take any shape.", "cell": "A periodic cell of 609 atoms, 7.7 Å long along the line, has two straight dislocations of opposite sign. Each lies 24 Å from the nearest other, and the cell was strained to cancel its mean normal stresses across the line, which leaves shear stresses of up to 0.1 GPa. One dislocation takes the defect.", "method": "Plane-wave PAW DFT in our DFT code, at 0 K, with no vibrations or spin–orbit coupling. Every run has a cutoff of 330 eV (the middle of its fade, and below the program's default for many elements) and Gaussian smearing of 0.25 eV. PBEsol relaxed the structures, at its own lattice. The values in r²SCAN and RPBE are single points on those, scaled to each one's own volume. Each supercell's energy follows our DFT code's search for lower electronic states, magnetic ones included. The reference is a perfect supercell of 216 atoms with the same length along the line. Forces are under 0.02 eV/Å, with the atoms over 11 Å across the line from the defect held, on a 1×1×2 k-mesh that is shifted by a quarter step. Half-shifted meshes of 2×2×8 and 3×3×8 in the two cells, run from the same moments with no new search, change PBEsol's binding by +0.16 eV, which is added to each method's value. They also decide between places within 0.08 eV.", "search": "At the core the learned potential PET-MAD made 48 relaxations, from unlike sites and from random leaps. DFT relaxed 5 structures: the lowest of those and some sites picked for their strain or bonding. The perfect crystal was searched likewise, with 1 in DFT.", "known_errors": "This kind of calculation narrowly missed its check against measurements. r²SCAN gave 9 of 13 bindings within a factor of 1.5 (median error 18%), while H in Al, N in Fe, O in Ta and Ag in Al were 36 to 70% too weak. Differences between like cases had 13 of 16 signs right, but a median error of 53%, where 50% was allowed. That covers only the hosts Al, Fe, Ni, Cu, Ag, Ta and W. In a test with embedded-atom potentials, this cell bound a vacancy 6% more strongly in W and 2% more strongly in Fe than a cell over twice as wide. In 5 DFT repeats, a line at least half as long again changed the binding by 0.015 eV (3%) on average. In 11 random cases, a search twice as wide and from another seed changed none by over 0.03 eV (3%). On nine bindings in Al, Cu, Mo and W, eight of them in smaller cells, r²SCAN in VASP differed by 0.012 eV (2%) on average, and by at most 0.035 eV (9%). On 27 in Al, Nb and Ta it differed by 0.029 eV (4%) on average, and most for Fe, whose moments differed too: by 0.12 eV (14%) in Ta, and by 0.23 eV in Nb, where our DFT code found no binding. In 58 tests of r²SCAN, PBEsol and RPBE on small cells, these settings gave forces within 0.5% of those at 600 eV with the default cores.", "binding_energy_eV": {"PBEsol": 0.67, "r²SCAN": 0.7, "RPBE": 0.68}, "agreement": "All find attraction. They span 0.03 eV, or 4% of their mean size.", "by_place": {"about": "PBEsol's binding at each unlike place that it relaxed, on the relaxations' mesh, plus the finer meshes' change of the best place's binding. So the other rows can be 0.1 eV off.", "columns": ["x from the core's middle (Å)", "y", "the clean site's volume (% over the crystal's)", "nearest atoms", "binding (eV)"], "rows": [[0.3, 1.7, 15.5, "14 Mo at 2.75–3.35 Å", 0.67], [-0.7, 1.7, 15.0, "14 Mo at 2.75–3.37 Å", 0.65], [-1.8, -0.6, -2.7, "12 Mo at 2.51–3.11 Å", 0.06], [-4.7, -13.9, 0.0, "14 Mo at 2.75–3.12 Å", -0.01, "between the dislocations"], [-0.2, -2.9, -4.9, "14 Mo at 2.63–3.07 Å", -0.06]]}, "structures_in_PBEsol": {"about": "Of the main states. Atoms are given in Å from the guest, with z along the line, and at the core y normal to {110}. The crystal's nearest neighbours are 2.71 Å apart. A Löwdin charge depends on its basis, and suits only a comparison of the two places.", "clean_core": {"atoms_unlike_the_crystal's_by_common_neighbour_analysis_in_7.67_ang_of_line": {"other": 12}}, "at_the_core": {"ang_from_the_core's_middle": 1.8, "side": "away from the extra half-plane (stretched)", "clean_site's_Voronoi_volume_percent_over_the_crystal's": 15.5, "nearest_atoms": "14 Mo at 2.75–3.35 Å", "ang_off_its_site": 0.1, "host_atoms_that_moved_over_0.3_bonds": 0, "Lowdin_charge_e": 1.13, "moment_added_to_the_cell_muB": 0.0, "atoms": ["Mg 0.00 0.00 0.00", "Mo 1.01 2.19 -1.32", "Mo -1.03 2.18 1.32", "Mo 0.38 -2.40 1.31", "Mo -0.44 -2.41 -1.29", "Mo 1.24 -0.01 2.66", "Mo -1.25 -0.02 -2.66", "Mo 1.95 2.14 1.29", "Mo -1.97 2.13 -1.28", "Mo 3.21 0.10 0.05", "Mo -3.24 0.09 -0.05", "Mo 2.01 -2.28 -1.22", "Mo -2.07 -2.29 1.23", "Mo 2.21 0.07 -2.50", "Mo -2.22 0.06 2.51", "Mo 2.84 -2.21 1.33", "Mo -2.90 -2.23 -1.33"]}, "in_the_perfect_crystal": {"nearest_atoms": "14 Mo at 2.76–3.10 Å", "ang_off_its_site": 0.0, "host_atoms_that_moved_over_0.3_bonds": 0, "Lowdin_charge_e": 1.16, "moment_added_to_the_cell_muB": 0.0, "atoms": ["Mg 0.00 0.00 0.00", "Mo 0.92 -2.25 -1.30", "Mo -0.92 2.25 1.30", "Mo 0.93 0.00 2.60", "Mo -0.93 0.00 -2.60", "Mo -0.92 -2.26 1.30", "Mo 2.76 0.00 0.00", "Mo -2.76 0.00 -0.01", "Mo 0.92 2.26 -1.30", "Mo -1.79 0.00 2.53", "Mo 1.79 0.00 -2.53", "Mo 1.79 -2.19 1.27", "Mo -1.79 -2.19 -1.27", "Mo 1.79 2.19 1.26", "Mo -1.79 2.19 -1.27"]}}, "run_times": ["PBEsol relaxation of the host alone in the dipole's cell, with a search for lower electronic states, in our DFT code (609 atoms): 185 s on one H200.", "a search of a defect's sites and shapes, with the learned potential PET-MAD, 2 runs (216 to 609 atoms): 51 to 197 s each on 16 vCPUs (AMD EPYC, Intel Xeon).", "PBEsol relaxation of the defect in the dipole's cell, with a search for lower electronic states, in our DFT code, 5 runs (609 atoms): 163 to 180 s each on one H200.", "PBEsol single point of the host alone in the dipole's cell, on a finer mesh, in our DFT code (609 atoms): 98 s on one H100.", "PBEsol single point of the defect in the dipole's cell, on a finer mesh, in our DFT code, 2 runs (609 atoms): 80 to 82 s each on one H200.", "r²SCAN single point of the defect in the dipole's cell, with a search for lower electronic states, in our DFT code (609 atoms): 346 s on one H200.", "r²SCAN single point of the host alone in the dipole's cell, with a search for lower electronic states, in our DFT code (609 atoms): 339 s on one H100.", "RPBE single point of the defect in the dipole's cell, with a search for lower electronic states, in our DFT code (609 atoms): 147 s on one H200.", "RPBE single point of the host alone in the dipole's cell, with a search for lower electronic states, in our DFT code (609 atoms): 151 s on one H200.", "PBEsol relaxation of the host alone in the perfect supercell, with a search for lower electronic states, in our DFT code (216 atoms): 730 s on 16 vCPUs (AMD EPYC).", "PBEsol relaxation of the defect in the perfect supercell, with a search for lower electronic states, in our DFT code (216 atoms): 769 s on 16 vCPUs (AMD EPYC).", "PBEsol single point of the host alone in the perfect supercell, on a finer mesh, in our DFT code (216 atoms): 25 s on one H200.", "PBEsol single point of the defect in the perfect supercell, on a finer mesh, in our DFT code (216 atoms): 28 s on one H200.", "r²SCAN single point of the defect in the perfect supercell, with a search for lower electronic states, in our DFT code (216 atoms): 1,334 s on 16 vCPUs (AMD EPYC).", "r²SCAN single point of the host alone in the perfect supercell, with a search for lower electronic states, in our DFT code (216 atoms): 1,361 s on 16 vCPUs (AMD EPYC).", "RPBE single point of the defect in the perfect supercell, with a search for lower electronic states, in our DFT code (216 atoms): 698 s on 16 vCPUs (AMD EPYC).", "RPBE single point of the host alone in the perfect supercell, with a search for lower electronic states, in our DFT code (216 atoms): 723 s on 16 vCPUs (AMD EPYC)."]}